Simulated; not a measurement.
{"material": "amorphous As₄₆S₅₄", "family": "chalcogenide glasses", "design": {"Ge": 0, "As": 46, "Sb": 0, "Si": 0, "Ga": 0, "chalcogens": {"S": 100}}, "nominal_atomic_percent": {"As": 46, "S": 54.0}, "method": "One small cell of this glass, which a learned potential quenched from the melt. r²SCAN-D3 in the DFT code relaxed the atoms without spin, in a cell whose volume the potential had set, and HSE06 was run on the result. A gap lies between a cell's highest filled and lowest empty levels at Γ. The gap without tail states leaves about four orbitals per hundred atoms out of each band. The formation energy is from the elements' crystals, with no correction. The quench is many orders of magnitude faster than any real melt's, and the glass has no hydrogen or pores, so a deposited film may be denser or lighter. This composition may crystallise or unmix when it is really melted. In tests r²SCAN-D3 lowered the potential's resting cells by 20 to 75 meV/atom, so the potential's structures are approximate.", "check_against_measurements": "None of these values has been checked against measurements.", "atoms_in_the_cell": {"As": 36, "S": 43}, "shows_crystalline_order": false, "formation_energy_ev_per_atom": -0.049, "r2scan_gap_ev": 1.516, "r2scan_gap_without_tail_states_ev": 2.071, "hse06_gap_ev": 2.041, "hse06_gap_without_tail_states_ev": 2.621, "relaxation": {"converged": true, "steps": 23, "energy_change_ev": -2.939, "largest_force_left_ev_per_angstrom": 0.05}, "structure_from_the_learned_potential": {"cubic_cell_side_angstrom": 12.988, "positions_angstrom": {"As": [[1.198, 6.731, 1.304], [9.459, 0.53, 11.128], [9.924, 9.848, 3.995], [2.705, 7.11, 3.295], [1.715, 2.477, 6.619], [3.176, 7.268, 9.456], [4.543, 6.076, 1.608], [5.002, 2.494, 8.128], [5.671, 0.745, 5.088], [9.907, 1.369, 7.09], [11.429, 3.138, 6.076], [6.157, 8.721, 10.663], [3.107, 5.422, 6.426], [10.696, 3.67, 1.819], [4.397, 12.299, 11.959], [5.48, 11.829, 2.212], [5.913, 1.336, 1.81], [6.037, 7.002, 7.459], [5.081, 3.955, 6.016], [10.021, 7.884, 11.556], [0.863, 2.814, 0.319], [1.081, 11.763, 11.3], [1.967, 12.286, 8.094], [12.237, 12.0, 3.739], [7.396, 6.473, 10.472], [8.572, 2.788, 12.042], [12.831, 9.404, 7.923], [7.175, 7.628, 2.575], [10.477, 2.107, 9.419], [8.303, 3.267, 6.672], [6.475, 9.01, 4.611], [9.553, 11.063, 10.108], [8.905, 1.157, 3.788], [4.126, 3.275, 12.217], [12.695, 6.655, 9.554], [12.934, 9.613, 1.386]], "S": [[9.182, 7.481, 9.476], [9.995, 4.765, 6.725], [1.654, 5.863, 10.403], [2.792, 2.448, 8.609], [0.815, 10.367, 3.351], [0.532, 0.666, 1.144], [1.026, 0.297, 6.283], [12.945, 3.97, 2.051], [11.117, 11.073, 5.502], [7.873, 10.79, 4.206], [7.796, 7.85, 5.937], [12.926, 8.861, 10.139], [9.156, 9.962, 12.047], [0.178, 7.209, 7.4], [10.577, 11.253, 2.33], [6.163, 5.668, 3.131], [8.459, 6.549, 12.493], [5.683, 9.026, 8.481], [12.905, 3.31, 7.755], [10.95, 1.755, 3.043], [8.126, 1.056, 1.635], [4.219, 2.447, 4.599], [3.593, 11.757, 0.994], [7.816, 12.478, 10.003], [5.474, 8.122, 1.192], [4.25, 7.362, 6.077], [12.239, 7.575, 2.116], [2.992, 3.02, 1.17], [4.129, 8.007, 11.378], [10.753, 2.991, 12.621], [4.571, 5.573, 9.051], [8.725, 3.485, 9.863], [5.695, 4.728, 12.758], [2.594, 0.482, 11.29], [5.656, 1.285, 12.491], [8.119, 3.203, 4.361], [1.934, 10.103, 7.398], [0.069, 12.395, 9.362], [2.183, 5.196, 4.307], [1.796, 8.713, 0.383], [12.467, 12.768, 12.64], [5.095, 0.395, 7.255], [4.41, 12.092, 4.2]]}}, "structure_relaxed_by_dft": {"cubic_cell_side_angstrom": 12.988, "positions_angstrom": {"As": [[1.272, 7.01, 1.175], [9.279, 0.368, 10.645], [9.86, 10.15, 4.813], [2.607, 7.1, 3.31], [1.446, 2.008, 6.548], [3.169, 6.716, 9.748], [4.568, 6.62, 1.749], [4.816, 2.176, 8.245], [5.772, 0.568, 5.173], [9.033, 1.632, 6.942], [11.269, 2.263, 5.968], [5.912, 8.761, 10.829], [3.187, 5.102, 6.298], [10.636, 3.988, 1.513], [4.21, 11.752, 12.345], [5.483, 11.722, 2.361], [5.891, 1.097, 1.606], [6.063, 6.893, 7.596], [5.232, 3.597, 6.181], [10.337, 8.143, 11.579], [0.91, 3.081, 12.525], [1.013, 11.694, 11.344], [2.234, 11.951, 8.163], [12.224, 12.054, 4.143], [7.523, 6.789, 10.928], [7.923, 2.864, 12.009], [0.136, 9.197, 7.558], [7.131, 8.166, 2.947], [9.744, 2.386, 9.166], [8.522, 3.961, 6.012], [6.4, 9.172, 5.15], [9.978, 11.196, 9.729], [9.057, 1.409, 3.477], [4.516, 3.43, 11.647], [12.589, 6.495, 9.25], [0.063, 9.89, 1.828]], "S": [[9.133, 7.858, 9.674], [10.725, 4.465, 5.85], [1.299, 5.738, 10.559], [2.56, 2.177, 8.5], [0.534, 10.17, 4.052], [0.789, 1.16, 0.764], [1.488, 12.741, 6.166], [12.828, 4.438, 1.1], [10.991, 11.713, 6.034], [7.806, 10.957, 5.226], [7.672, 7.567, 6.137], [12.674, 8.707, 9.761], [10.181, 10.421, 11.867], [0.451, 6.959, 7.188], [10.422, 11.252, 2.897], [6.182, 6.15, 3.275], [8.558, 7.391, 12.84], [5.734, 8.926, 8.588], [12.567, 2.318, 7.806], [11.011, 1.944, 2.442], [8.161, 0.994, 1.45], [4.285, 2.205, 4.719], [3.45, 12.107, 1.445], [7.854, 11.966, 9.615], [5.437, 8.714, 1.531], [4.234, 7.113, 6.25], [12.202, 7.777, 1.802], [2.934, 3.969, 0.235], [3.873, 7.973, 11.5], [9.994, 3.824, 12.301], [4.549, 4.926, 9.868], [7.829, 3.474, 9.811], [6.256, 4.308, 12.853], [2.761, 0.124, 11.236], [5.975, 0.207, 12.473], [7.99, 3.373, 3.863], [2.327, 9.744, 7.657], [0.208, 12.091, 9.255], [2.548, 4.957, 4.113], [2.074, 9.154, 1.08], [12.534, 0.131, 12.527], [5.269, 0.163, 7.361], [4.505, 11.864, 4.396]]}}, "run_times": ["a learned potential's quench at 0.5 K/ps in LAMMPS, 4 melts to a run, 4 runs (400 atoms): 5,099 to 9,292 s each on 4 vCPUs (AMD EPYC, Intel Xeon).", "a learned potential's quench of 6 small cells in LAMMPS (78 atoms): 336 s on 4 vCPUs (AMD EPYC).", "r²SCAN-D3 relaxation, 6 runs (78 to 79 atoms): 107 to 542 s each on 16 vCPUs (AMD EPYC).", "r²SCAN-D3 single point, 6 runs (78 to 79 atoms): 10 to 16 s each on 16 vCPUs (AMD EPYC).", "HSE06 single point, 6 runs (78 to 79 atoms): 18 to 38 s each on 16 vCPUs (AMD EPYC, Intel Xeon)."]}